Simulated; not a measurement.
{"material": "amorphous Si₆₂Mg₃₈ oxide", "family": "silicate, aluminate and oxynitride glasses", "design": {"Al": 0, "Mg": 38, "Sr": 0, "La": 0, "Y": 0, "Sc": 0, "Ta": 0, "Ti": 0, "nitrogen": 0}, "nominal_atomic_percent": {"Si": 23.66, "Mg": 14.5, "O": 61.83}, "method": "One small cell of this glass, which a learned potential quenched from the melt. r²SCAN in the DFT code relaxed the atoms without spin, in a cell whose volume the potential had set, and HSE06 was run on the result. A gap lies between a cell's highest filled and lowest empty levels at Γ, so tail and defect states count. The formation energy is from the elements' crystals and O₂ and N₂ molecules, with no correction. The quench is many orders of magnitude faster than any real melt's, and the glass has no hydrogen or pores, so a deposited film may be denser or lighter. This composition may crystallise or unmix when it is really melted.", "check_against_measurements": "None of these values has been checked against measurements.", "atoms_in_the_cell": {"Mg": 11, "O": 49, "Si": 19}, "shows_crystalline_order": false, "formation_energy_ev_per_atom": -2.914, "r2scan_gap_ev": 4.721, "hse06_gap_ev": 5.826, "relaxation": {"converged": true, "steps": 8, "energy_change_ev": -0.111, "largest_force_left_ev_per_angstrom": 0.012}, "structure_from_the_learned_potential": {"cubic_cell_side_angstrom": 10.209, "positions_angstrom": {"Mg": [[4.87, 7.479, 7.367], [7.346, 6.813, 5.177], [1.038, 1.435, 2.959], [9.5, 8.702, 4.966], [6.739, 2.595, 1.064], [2.167, 6.1, 1.916], [6.658, 7.011, 10.077], [4.476, 7.677, 4.46], [4.339, 4.968, 10.088], [8.086, 0.382, 2.912], [8.03, 9.518, 0.186]], "O": [[1.447, 1.653, 7.398], [1.159, 7.762, 5.084], [6.411, 4.05, 2.713], [1.768, 5.264, 5.4], [6.786, 5.662, 6.564], [9.843, 3.882, 4.992], [5.756, 0.973, 8.872], [0.08, 5.199, 9.443], [6.484, 1.542, 2.793], [8.584, 8.87, 1.92], [9.216, 1.756, 6.397], [9.578, 1.92, 8.953], [5.768, 6.39, 3.813], [2.524, 5.77, 10.169], [8.148, 1.155, 0.788], [0.947, 4.936, 2.832], [2.187, 4.145, 8.143], [6.328, 3.331, 7.883], [8.745, 7.148, 3.82], [3.502, 7.117, 6.048], [5.278, 5.84, 8.6], [3.966, 2.335, 7.397], [4.321, 8.905, 8.519], [1.485, 6.591, 7.667], [8.699, 6.266, 1.17], [7.455, 9.63, 7.446], [4.216, 0.363, 0.553], [5.798, 8.5, 5.736], [3.837, 4.738, 2.76], [0.516, 1.84, 1.178], [0.636, 7.538, 2.324], [4.716, 2.855, 4.315], [7.823, 9.859, 4.79], [10.013, 9.779, 7.675], [8.834, 7.689, 6.473], [2.047, 3.031, 4.16], [7.626, 5.303, 9.188], [2.64, 2.155, 9.704], [4.899, 3.073, 0.428], [3.01, 7.687, 3.13], [7.397, 2.927, 4.912], [1.143, 9.804, 3.618], [8.655, 3.595, 0.586], [5.923, 1.04, 6.244], [5.51, 5.961, 1.144], [9.423, 1.633, 3.728], [3.189, 2.138, 2.162], [8.549, 8.062, 9.198], [6.201, 8.915, 0.12]], "Si": [[3.763, 1.91, 0.625], [9.427, 2.094, 0.357], [6.271, 2.768, 3.788], [1.576, 8.284, 3.514], [1.005, 4.362, 4.299], [5.434, 5.383, 2.629], [8.757, 8.66, 7.732], [8.896, 5.115, 0.005], [10.114, 1.204, 7.609], [5.527, 1.923, 7.569], [3.463, 3.219, 3.358], [1.968, 6.687, 6.099], [6.733, 9.831, 5.995], [2.556, 2.565, 8.137], [6.532, 4.964, 7.938], [1.577, 5.474, 8.87], [8.975, 2.511, 4.986], [9.169, 7.413, 2.305], [5.085, 9.812, 9.57]]}}, "structure_relaxed_by_dft": {"cubic_cell_side_angstrom": 10.209, "positions_angstrom": {"Mg": [[4.78, 7.596, 7.392], [7.426, 6.762, 5.165], [0.983, 1.383, 2.997], [9.531, 8.743, 4.999], [6.7, 2.553, 1.055], [2.189, 6.132, 1.89], [6.711, 7.02, 10.072], [4.486, 7.654, 4.471], [4.394, 4.992, 10.03], [8.041, 0.352, 2.943], [8.053, 9.533, 0.167]], "O": [[1.432, 1.669, 7.369], [1.143, 7.682, 5.08], [6.394, 4.032, 2.688], [1.779, 5.196, 5.43], [6.931, 5.536, 6.497], [9.808, 3.913, 4.923], [5.799, 1.012, 8.93], [0.116, 5.203, 9.493], [6.453, 1.525, 2.802], [8.579, 8.873, 1.907], [9.188, 1.846, 6.42], [9.591, 1.835, 8.991], [5.782, 6.385, 3.796], [2.574, 5.78, 10.143], [8.135, 1.157, 0.81], [0.973, 5.004, 2.841], [2.191, 4.118, 8.168], [6.314, 3.353, 7.913], [8.784, 7.161, 3.811], [3.499, 7.077, 6.052], [5.358, 5.915, 8.545], [3.974, 2.324, 7.434], [4.277, 9.007, 8.542], [1.497, 6.567, 7.676], [8.683, 6.272, 1.164], [7.406, 9.566, 7.494], [4.276, 0.388, 0.605], [5.764, 8.507, 5.761], [3.833, 4.751, 2.725], [0.491, 1.846, 1.231], [0.649, 7.55, 2.278], [4.692, 2.875, 4.292], [7.812, 9.851, 4.833], [9.978, 9.799, 7.54], [8.836, 7.674, 6.463], [2.014, 3.026, 4.11], [7.665, 5.327, 9.175], [2.629, 2.091, 9.699], [4.877, 3.096, 0.399], [3.004, 7.71, 3.149], [7.361, 2.946, 4.907], [0.998, 9.74, 3.695], [8.66, 3.589, 0.575], [5.938, 1.042, 6.291], [5.524, 5.966, 1.12], [9.372, 1.628, 3.74], [3.179, 2.15, 2.142], [8.622, 8.09, 9.203], [6.227, 8.913, 0.089]], "Si": [[3.766, 1.918, 0.62], [9.42, 2.079, 0.384], [6.241, 2.766, 3.778], [1.54, 8.25, 3.528], [0.999, 4.378, 4.279], [5.445, 5.38, 2.61], [8.756, 8.653, 7.715], [8.91, 5.11, 0.012], [10.097, 1.218, 7.59], [5.541, 1.928, 7.611], [3.442, 3.236, 3.329], [1.965, 6.642, 6.102], [6.72, 9.817, 6.032], [2.548, 2.533, 8.148], [6.579, 4.977, 7.899], [1.596, 5.458, 8.879], [8.941, 2.544, 4.979], [9.183, 7.426, 2.292], [5.102, 9.84, 9.594]]}}, "run_times": ["a learned potential's quench at 7 K/ps in LAMMPS, 4 melts to a run, 4 runs (398 to 401 atoms): 5,497 to 5,603 s each on 4 vCPUs (AMD EPYC).", "a learned potential's quench of 6 small cells in LAMMPS (81 atoms): 193 s on 4 vCPUs (AMD EPYC).", "r²SCAN relaxation, 6 runs (79 to 81 atoms): 34 to 77 s each on 16 vCPUs (Intel Xeon).", "r²SCAN single point, 6 runs (79 to 81 atoms): 8 to 13 s each on 16 vCPUs (Intel Xeon).", "HSE06 single point, 6 runs (79 to 81 atoms): 16 to 36 s each on 16 vCPUs (Intel Xeon)."]}